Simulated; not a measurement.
{"series": "Rh clusters on bare TiN(111), ending in Ti", "what_changes": "the number of atoms", "about": "These values are gathered from the members' own records, and the series may have further members that aren't given here. A pair of members is compared in the methods that have both. The methods disagree on it if two put it in opposite orders, each by more than any stated margin, and it's otherwise too close to tell if one is within that margin. Signs are counted likewise. A percentage is null where the mean size is within the margin. Agreement between methods doesn't show that they're right.", "quantities": [{"quantity": "binding of the last atom, against a lone adatom, in eV", "methods_and_checks": ["Slab DFT in our DFT code, on the lowest flat and heaped clusters that a search with learned potentials and DFT found. Each semilocal method relaxed those, and any hybrid's or VASP's values are single points. A positive binding is a gain. One that breaks or much stretches a bond of the slab counts as reacted, and is used only where no other was found, or where most clusters react. A cluster is heaped if an atom sits on top of others, or stands over 1.2 Å above one and clearly further from the slab, so an upright one counts. Any other is called flat, and can be tilted, puckered or even three-dimensional. Either may be a saddle. This method missed our own marks against measurements. In r²SCAN+rVV10, dimers' binding on metals had a median error of 47% (0.09 eV; always guessing the measured median gives 34%), too strong in 6 of 14, with the right sign in 10 of 11 changes over 0.1 eV. Lone atoms' binding, nearly all on metals, had a median error of 26% (0.53 eV; always guessing the measured median gives 15%), too strong in 21 of 26, with the right sign in 48 of 62 changes over 0.1 eV. Whether the flat cluster of six is the lower gave the observed wetting in 50 of 59 pairs, and wrongly said 'wets' in 9 and 'does not wet' in 0, while guessing that metals alone are wetted gets 50. No nitride, silica or passivated face was among these. The search can miss a form's lowest cluster, and the slab, its mesh or a sheet's cell can be too small. A search of twice the effort from another seed, on 25 random pairs whose surface mostly stays intact, ended over 0.1 eV lower for 8 of 129 structures and as much higher for 1 (by at most 1.2 eV, or 11% of that one's binding against free atoms). It found 6 forms that the first hadn't, and missed 3. With a denser mesh (and a metal one layer thicker) or a wider sheet, the binding per atom of 12 clusters of four against free atoms moved by at most 0.09 eV (2%). Heaped less flat moved by at most 0.11 eV (10% of its mean size), but for one case whose new search missed the lowest heap, by 2.0 eV."], "members": [{"member": "2 atoms", "note": "Its own record lists doubts.", "PBEsol": 0.1, "r²SCAN+rVV10": 0.2, "RPBE": 0.05}, {"member": "3 atoms", "note": "Its own record lists doubts.", "PBEsol": 0.21, "r²SCAN+rVV10": 0.31, "RPBE": 0.18}, {"member": "4 atoms", "note": "Its own record lists doubts.", "PBEsol": 0.13, "r²SCAN+rVV10": 0.34, "RPBE": 0.13}, {"member": "5 atoms", "note": "Its own record lists doubts.", "PBEsol": 0.11, "r²SCAN+rVV10": 0.34, "RPBE": 0.1}, {"member": "6 atoms", "note": "Its own record lists doubts.", "PBEsol": 0.3, "r²SCAN+rVV10": 0.31, "RPBE": -0.14}], "agreement": {"margin": 0.05, "all methods": {"on_each_member's_sign": {"agree": 3, "disagree": 1, "too_close_to_tell": 1}, "on_each_pair's_order": {"agree": 1, "disagree": 4, "too_close_to_tell": 5}}, "r²SCAN+rVV10 against PBEsol": {"on_each_member's_sign": {"agree": 5, "disagree": 0}, "on_each_pair's_order": {"agree": 2, "disagree": 0, "too_close_to_tell": 8}, "mean_difference": 0.13, "mean_absolute_difference_as_percent_of_the_mean_size": 76.5, "mean_absolute_difference_in_changes_between_members_as_percent_of_their_mean_size": 110.0}, "RPBE against PBEsol": {"on_each_member's_sign": {"agree": 3, "disagree": 1, "too_close_to_tell": 1}, "on_each_pair's_order": {"agree": 2, "disagree": 4, "too_close_to_tell": 4}, "mean_difference": -0.106, "mean_absolute_difference_as_percent_of_the_mean_size": 62.4, "mean_absolute_difference_in_changes_between_members_as_percent_of_their_mean_size": 184.0}}}, {"quantity": "energy per atom over the bulk metal, in eV", "methods_and_checks": ["Slab DFT in our DFT code, on the lowest flat and heaped clusters that a search with learned potentials and DFT found. Each semilocal method relaxed those, and any hybrid's or VASP's values are single points. A positive binding is a gain. One that breaks or much stretches a bond of the slab counts as reacted, and is used only where no other was found, or where most clusters react. A cluster is heaped if an atom sits on top of others, or stands over 1.2 Å above one and clearly further from the slab, so an upright one counts. Any other is called flat, and can be tilted, puckered or even three-dimensional. Either may be a saddle. This method missed our own marks against measurements. In r²SCAN+rVV10, dimers' binding on metals had a median error of 47% (0.09 eV; always guessing the measured median gives 34%), too strong in 6 of 14, with the right sign in 10 of 11 changes over 0.1 eV. Lone atoms' binding, nearly all on metals, had a median error of 26% (0.53 eV; always guessing the measured median gives 15%), too strong in 21 of 26, with the right sign in 48 of 62 changes over 0.1 eV. Whether the flat cluster of six is the lower gave the observed wetting in 50 of 59 pairs, and wrongly said 'wets' in 9 and 'does not wet' in 0, while guessing that metals alone are wetted gets 50. No nitride, silica or passivated face was among these. The search can miss a form's lowest cluster, and the slab, its mesh or a sheet's cell can be too small. A search of twice the effort from another seed, on 25 random pairs whose surface mostly stays intact, ended over 0.1 eV lower for 8 of 129 structures and as much higher for 1 (by at most 1.2 eV, or 11% of that one's binding against free atoms). It found 6 forms that the first hadn't, and missed 3. With a denser mesh (and a metal one layer thicker) or a wider sheet, the binding per atom of 12 clusters of four against free atoms moved by at most 0.09 eV (2%). Heaped less flat moved by at most 0.11 eV (10% of its mean size), but for one case whose new search missed the lowest heap, by 2.0 eV."], "members": [{"member": "2 atoms", "note": "Its own record lists doubts.", "PBEsol": -0.46, "r²SCAN+rVV10": -0.48, "RPBE": -0.79}, {"member": "3 atoms", "note": "Its own record lists doubts.", "PBEsol": -0.51, "r²SCAN+rVV10": -0.55, "RPBE": -0.84}, {"member": "4 atoms", "note": "Its own record lists doubts.", "PBEsol": -0.52, "r²SCAN+rVV10": -0.59, "RPBE": -0.85}, {"member": "5 atoms", "note": "Its own record lists doubts.", "PBEsol": -0.52, "r²SCAN+rVV10": -0.62, "RPBE": -0.85}, {"member": "6 atoms", "note": "Its own record lists doubts.", "PBEsol": -0.55, "r²SCAN+rVV10": -0.63, "RPBE": -0.81}], "agreement": {"margin": 0.04, "all methods": {"on_each_member's_sign": {"agree": 5, "disagree": 0}, "on_each_pair's_order": {"agree": 3, "disagree": 0, "too_close_to_tell": 7}}, "r²SCAN+rVV10 against PBEsol": {"on_each_member's_sign": {"agree": 5, "disagree": 0}, "on_each_pair's_order": {"agree": 4, "disagree": 0, "too_close_to_tell": 6}, "mean_difference": -0.062, "mean_absolute_difference_as_percent_of_the_mean_size": 12.1, "mean_absolute_difference_in_changes_between_members_as_percent_of_their_mean_size": null}, "RPBE against PBEsol": {"on_each_member's_sign": {"agree": 5, "disagree": 0}, "on_each_pair's_order": {"agree": 3, "disagree": 0, "too_close_to_tell": 7}, "mean_difference": -0.316, "mean_absolute_difference_as_percent_of_the_mean_size": 61.7, "mean_absolute_difference_in_changes_between_members_as_percent_of_their_mean_size": null}}}]}